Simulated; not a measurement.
{"material": "P6₃/mmc Ho(0001) on P-3m1 ZrSe₂(0001)", "family": "metals on semiconductors and insulators", "design": {"substrate": "ZrSe2", "film": "Ho", "fit": 1}, "method": "One abrupt interface between two stoichiometric slabs in vacuum, at 0 K, with the film strained to the substrate. Indices are on the axes of each space group's standard setting. Each crystal was relaxed beforehand in r²SCAN+rVV10 in VASP. The learned potential PET-MAD ranked its faces and endings, and with D3 chose the arrangement, and but for magnetic metals and some other magnets set the film's thinning and inner displacements and each slab's far face, which DFT holds as they are. r²SCAN+rVV10 in our DFT code (PAW, 480 eV, dipole correction) relaxed up to 6 Å on each side of the interface, and the same atoms of each slab alone, for up to three pairs of endings. The values are those of the pair with the highest work of separation less the cost of its two cuts, which is the potential's less what the bare slabs gain in DFT. Band edges are those of the unstrained bulk crystals in HSE06, plus any spin–orbit shift from r²SCAN in VASP, lined up by the atoms' potentials in each slab's middle, and followed to the interface along any field there.", "check_against_measurements": {"summary": "The barriers were compared with published measurements on 249 pairs, whatever face was measured and with a pair's two barriers related by its measured gap, and were 0.45 eV off for electrons and 0.53 for holes (root mean square), with the largest misses on wide gaps. Their differences between two substrates under one metal beat predicting none, though for electrons only narrowly without the gaps of over 5 eV, but those between two metals on one substrate didn't: they were 0.44 eV off against 0.38, though 70% of those measured at 0.2 eV or more had the right sign. The works were compared with those of 62 pairs, mostly from liquid drops on ceramics or glass and then raised by 28% (the median by which the solid metals' calculated surface energies exceed their liquids' measured surface tensions), and were 0.76 J/m² too high on average, most of all on nitrides, SiC and diamond, and their differences were worse than predicting none (1.04 against 0.54 J/m²). The dipole is unchecked. Where two metals' barriers were calculated to differ by 0.65 eV or more, the measured difference was typically a third of that, so a ranking of metals is the calculation's, and may not hold in real contacts. The 25 electron barriers that were calculated at 0.6 eV or less, with 1.5 eV or more for holes, were 0.5 eV too low on average. About a fifth of the library was added after this comparison: most of its magnets, ordered alloys and semimetals, every crystal of over 24 atoms, and those with Pr, Nd or a noble gas. Eleven electron barriers with those metals, seven of them Cr's, were then 0.77 eV off, or 0.43 without Cr on BN, which was 2.2 eV too low. Three more were stopped unfinished.", "properties": {"electron barrier": {"bar": "missed, with an error in a change of substrate of 0.63 eV, against a bar of 0.40 and 1.31 for predicting no change", "least_change_taken_as_resolved": "0.65 eV"}, "hole barrier": {"bar": "missed, with an error in a change of substrate of 0.80 eV, against a bar of 0.40 and 1.71 for predicting no change", "least_change_taken_as_resolved": "0.8 eV"}}, "failed": {"a barrier's change between two metals on one substrate": "an error of 0.44 eV, against a bar of 0.40 and 0.38 for predicting no change", "work of separation": "an error in a change of 1.04 J/m², against a bar of 0.45 and 0.54 for predicting no change"}}, "known_limit": "Against measurements of liquid metals on crystals with a gap, this method's works of separation did worse than predicting no change. They are those of ideal, clean faces, and can be many times the measured ones, above all on diamond, SiC and nitrides. Where our DFT code holds a lanthanide's 4f shell in the core, it uses pslibrary's PAW files with an added f projector. That projector was set by agreement with VASP, so a repeat in VASP isn't wholly independent.", "warnings": ["The 4f electrons of Ho are held in the core, as for a trivalent atom, by pslibrary's PAW files with an added f projector that was set by agreement with VASP.", "Nothing tests how far the two crystals would react in time, or whether this interface could be grown. Other faces, endings or oxygen contents can give very different values."], "caution": "Some of these results are doubtful; see the notes after them.", "substrate": {"formula": "ZrSe2", "space_group": "P-3m1", "lattice_lengths_A": [3.796, 3.796, 6.192], "face": "(0001)", "cells_in_the_ending": 1, "outer_planes_before_relaxing": "Se, Zr at 1.6 Å", "on_the_relaxed_bare_face": "each element's outermost atom lies at a depth of 0.0 Å for Se and 1.6 Å for Zr", "hse06_gap_eV": 0.85, "r2scan_rvv10_gap_without_spin_orbit_coupling_eV": 0.6, "spin_orbit_coupling_included": true, "bare_ionisation_energy_eV": 5.94, "bare_electron_affinity_eV": 5.1}, "film": {"formula": "Ho", "space_group": "P6_3/mmc", "lattice_lengths_A": [3.595, 3.595, 5.544], "face": "(0001)", "cells_in_the_ending": 1, "outer_planes_before_relaxing": "Ho, Ho at 2.8 Å", "note": "The lattice lengths are the unstrained crystal's, and the bare levels the strained film's.", "bare_work_function_eV": 3.31}, "fit": "13 cells of Ho(0001) on 12 of ZrSe₂(0001), with [2-750] along [1-100], in 149.7 Å² and 209 atoms; the film is strained by +1.5% and +1.5% in the plane and −1.1% along its normal", "values": {"electron_barrier_eV": 0.15, "hole_barrier_eV": 0.7, "work_of_separation_J_per_m2": 2.12, "shortest_distance_across_A": 2.7, "interface_dipole_eV": -1.93}, "standard_errors": {"electron_barrier_eV": 0.2, "hole_barrier_eV": 0.2, "interface_dipole_eV": 0.2}, "definitions": {"electron_barrier_eV": "The substrate's conduction edge less the Fermi level.", "hole_barrier_eV": "The Fermi level less the substrate's valence edge.", "work_of_separation_J_per_m2": "The energy to part the interface into two relaxed slabs, with the film still strained.", "shortest_distance_across_A": "The shortest distance between an atom of the substrate and one of the film.", "interface_dipole_eV": "How far joining raises the film's levels against the substrate's, from where a common vacuum level puts them.", "standard_errors": "Rough allowances for tied endings, a field in a slab, charge in r²SCAN's bands or a semimetal's gap on the k-mesh. They aren't statistical, and leave out the method's own error."}, "search": ["the learned potential PET-MAD, with D3's dispersion, relaxed 32 placings, and has a work of separation of 2.26 J/m² for this one", "ZrSe₂ ends, before relaxing and in one cell of its face, in Se, Zr at 1.6 Å", "Ho ends, before relaxing and in one cell of its face, in Ho, Ho at 2.8 Å", "the potential has no spin, and was given Y in place of Ho"], "other_endings": [], "bonding": "shortest distance across 2.70 Å (Ho–Se, the film's atom first); contacts within 1.17 times their covalent radii and 0.7 Å of both atoms' shortest: Ho–Se 20.7 per nm² at 2.70–3.24 Å", "structure": {"cell_A": [[0.0, 13.149, 0.0], [-11.388, -6.575, 0.0], [0.0, 0.0, 50.4]], "symbols": "Se Zr Se Se Zr Se Se Zr Se Se Zr Se Se Zr Se Se Zr Se Se Zr Se Se Zr Se Se Zr Se Se Zr Se Se Zr Se Se Zr Se Se Zr Se Se Zr Se Se Zr Se Se Zr Se Se Zr Se Se Zr Se Se Zr Se Se Zr Se Se Zr Se Se Zr Se Se Zr Se Se Zr Se Se Zr Se Se Zr Se Se Zr Se Se Zr Se Se Zr Se Se Zr Se Se Zr Se Se Zr Se Se Zr Se Se Zr Se Se Zr Se Se Zr Se Se Zr Se Se Zr Se Se Zr Se Se Zr Se Se Zr Se Se Zr Se Se Zr Se Se Zr Se Se Zr Se Se Zr Se Se Zr Se Se Zr Se Ho Ho Ho Ho Ho Ho Ho Ho Ho Ho Ho Ho Ho Ho Ho Ho Ho Ho Ho Ho Ho Ho Ho Ho Ho Ho Ho Ho Ho Ho Ho Ho Ho Ho Ho Ho Ho Ho Ho Ho Ho Ho Ho Ho Ho Ho Ho Ho Ho Ho Ho Ho Ho Ho Ho Ho Ho Ho Ho Ho Ho Ho Ho Ho Ho", "substrate_atoms": 144, "positions_from_the_learned_potential_A": [[-7.59, -2.19, 7.66], [-9.49, -3.3, 9.23], [-9.49, -1.09, 10.78], [-7.59, -2.19, 13.8], [-9.49, -3.29, 15.37], [-9.49, -1.1, 16.94], [-7.59, -2.19, 19.99], [-9.49, -3.29, 21.56], [-9.49, -1.1, 23.13], [-7.57, -2.16, 26.19], [-9.44, -3.29, 27.74], [-9.27, -0.98, 29.38], [-3.79, 10.96, 7.66], [-5.7, 9.85, 9.23], [-5.7, -1.09, 10.78], [-3.8, -2.19, 13.8], [-5.69, 9.86, 15.37], [-5.69, -1.1, 16.94], [-3.8, -2.19, 19.99], [-5.69, 9.86, 21.56], [-5.69, -1.1, 23.13], [-3.86, 10.89, 26.12], [-5.73, 9.83, 27.74], [-5.72, -1.02, 29.32], [-5.69, 1.1, 7.66], [-7.6, -0.01, 9.23], [-7.59, 2.19, 10.78], [-5.69, 1.1, 13.8], [-7.59, -0.0, 15.37], [-7.59, 2.19, 16.94], [-5.69, 1.1, 19.99], [-7.59, -0.0, 21.56], [-7.59, 2.19, 23.13], [-5.71, 1.18, 26.04], [-7.58, 0.12, 27.62], [-7.53, 2.46, 29.33], [-7.59, 4.38, 7.66], [-9.49, 3.28, 9.23], [-9.49, 5.48, 10.78], [-7.59, 4.38, 13.8], [-9.49, 3.29, 15.37], [-9.49, 5.48, 16.94], [-7.59, 4.38, 19.99], [-9.49, 3.29, 21.56], [-9.49, 5.48, 23.13], [-7.61, 4.47, 26.12], [-9.52, 3.43, 27.64], [-9.7, 5.62, 29.39], [-1.9, 1.1, 7.66], [-3.8, -0.01, 9.23], [-3.8, 2.19, 10.78], [-1.9, 1.1, 13.8], [-3.8, -0.0, 15.37], [-3.8, 2.19, 16.94], [-1.9, 1.1, 19.99], [-3.8, -0.0, 21.56], [-3.8, 2.19, 23.13], [-1.96, 1.03, 26.05], [-3.91, -0.02, 27.58], [-3.8, 2.19, 29.28], [-3.79, 4.38, 7.66], [-5.7, 3.28, 9.23], [-5.7, 5.48, 10.78], [-3.8, 4.38, 13.8], [-5.69, 3.29, 15.37], [-5.69, 5.48, 16.94], [-3.8, 4.38, 19.99], [-5.69, 3.29, 21.56], [-5.69, 5.48, 23.13], [-3.71, 4.35, 26.04], [-5.66, 3.39, 27.57], [-5.63, 5.46, 29.31], [-5.69, 7.67, 7.66], [-7.6, 6.57, 9.23], [-7.59, -4.38, 10.78], [-5.69, 7.67, 13.8], [-7.59, 6.57, 15.37], [-7.59, 8.77, 16.94], [-5.69, 7.67, 19.99], [-7.59, 6.57, 21.56], [-7.59, 8.77, 23.13], [-5.68, 7.64, 26.19], [-7.61, 6.62, 27.74], [-7.59, 8.76, 29.42], [-9.49, 7.67, 7.66], [-0.0, 13.14, 9.23], [-0.0, 2.19, 10.78], [-9.49, -5.48, 13.8], [0.0, 0.0, 15.37], [-0.0, 2.19, 16.94], [-9.49, -5.48, 19.99], [0.0, 0.0, 21.56], [-0.0, 2.19, 23.13], [-9.52, -5.47, 26.19], [-0.1, -0.04, 27.61], [-0.05, 2.15, 29.31], [-11.39, -2.19, 7.66], [-1.9, 3.28, 9.23], [-1.9, 5.48, 10.78], [-0.0, 4.38, 13.8], [-1.9, 3.29, 15.37], [-1.9, 5.48, 16.94], [-0.0, 4.38, 19.99], [-1.9, 3.29, 21.56], [-1.9, 5.48, 23.13], [-11.3, -2.22, 26.11], [-1.82, 3.2, 27.57], [-1.7, 5.29, 29.33], [-1.9, 7.67, 7.66], [-3.8, 6.57, 9.23], [-3.8, 8.77, 10.78], [-1.9, 7.67, 13.8], [-3.8, 6.57, 15.37], [-3.8, 8.77, 16.94], [-1.9, 7.67, 19.99], [-3.8, 6.57, 21.56], [-3.8, 8.77, 23.13], [-1.82, 7.6, 26.11], [-3.72, 6.5, 27.61], [-3.81, 8.51, 29.38], [-9.49, 1.1, 7.66], [-0.0, 6.57, 9.23], [-0.0, 8.77, 10.78], [-9.49, 1.1, 13.8], [-11.39, -0.0, 15.37], [-0.0, 8.77, 16.94], [-9.49, 1.1, 19.99], [-11.39, -0.0, 21.56], [-0.0, 8.77, 23.13], [-9.47, 1.2, 26.1], [-11.26, -0.04, 27.63], [-0.0, 8.77, 29.23], [-11.39, 4.38, 7.66], [-1.9, 9.85, 9.23], [-1.9, -1.09, 10.78], [-0.0, 10.96, 13.8], [-1.9, 9.86, 15.37], [-1.9, 12.05, 16.94], [-0.0, 10.96, 19.99], [-1.9, 9.86, 21.56], [-1.9, 12.05, 23.13], [-0.1, 10.92, 26.11], [-2.0, 9.77, 27.64], [-2.17, -1.17, 29.34], [-7.88, 1.16, 42.74], [-5.83, 1.67, 40.01], [-7.88, 1.17, 37.17], [-5.83, 1.65, 34.24], [-7.97, 0.87, 31.54], [-10.51, -1.37, 42.74], [-8.46, -0.86, 40.01], [-10.51, -1.36, 37.17], [-8.56, -0.93, 34.33], [-10.84, -1.36, 31.59], [-7.0, -2.38, 42.74], [-4.96, -1.87, 40.01], [-7.0, -2.37, 37.17], [-5.03, -1.8, 34.26], [-7.15, -2.37, 31.36], [-1.75, 2.67, 42.74], [-11.09, -3.39, 40.01], [-1.75, 2.68, 37.17], [-11.11, -3.49, 34.25], [-1.87, 2.86, 31.35], [-9.63, -4.91, 42.74], [-7.58, 8.75, 40.01], [-9.63, -4.9, 37.17], [-7.59, 8.75, 34.26], [-9.57, -5.03, 31.35], [-6.13, 7.22, 42.74], [-4.08, 7.74, 40.01], [-6.13, 7.24, 37.17], [-4.1, 7.87, 34.33], [-6.06, 7.36, 31.35], [-4.37, 0.14, 42.74], [-2.33, 0.66, 40.01], [-4.38, 0.16, 37.17], [-2.3, 0.67, 34.24], [-4.18, 0.17, 31.35], [-0.87, 12.28, 42.74], [-10.21, 6.22, 40.01], [-0.87, 12.29, 37.17], [-10.09, 6.17, 34.33], [-0.57, 12.35, 31.56], [-8.75, 4.7, 42.74], [-6.71, 5.21, 40.01], [-8.76, 4.71, 37.17], [-6.61, 5.24, 34.26], [-8.58, 4.42, 31.57], [-5.25, 3.68, 42.74], [-3.21, 4.2, 40.01], [-5.25, 3.7, 37.17], [-3.23, 4.23, 34.24], [-5.34, 3.53, 31.36], [-3.5, 9.75, 42.74], [-1.45, 10.27, 40.01], [-3.5, 9.76, 37.17], [-1.45, 10.36, 34.41], [-3.34, 10.06, 31.58], [-11.38, 2.17, 42.74], [-9.34, 2.68, 40.01], [-11.38, 2.18, 37.17], [-9.25, 2.64, 34.41], [-11.38, 2.18, 31.94], [-2.62, 6.21, 42.74], [-0.58, 6.73, 40.01], [-2.62, 6.22, 37.17], [-0.66, 6.68, 34.41], [-2.82, 6.47, 31.55]], "relaxed_positions_A": [[-7.59, -2.19, 7.66], [-9.49, -3.3, 9.23], [-9.49, -1.09, 10.78], [-7.59, -2.19, 13.8], [-9.49, -3.29, 15.37], [-9.49, -1.1, 16.94], [-7.59, -2.19, 19.99], [-9.49, -3.29, 21.56], [-9.49, -1.1, 23.13], [-7.58, -2.15, 26.25], [-9.43, -3.31, 27.8], [-9.29, -0.95, 29.42], [-3.79, 10.96, 7.66], [-5.7, 9.85, 9.23], [-5.7, -1.09, 10.78], [-3.8, -2.19, 13.8], [-5.69, 9.86, 15.37], [-5.69, -1.1, 16.94], [-3.8, -2.19, 19.99], [-5.69, 9.86, 21.56], [-5.69, -1.1, 23.13], [-3.87, 10.89, 26.15], [-5.74, 9.83, 27.81], [-5.72, -1.0, 29.35], [-5.69, 1.1, 7.66], [-7.6, -0.01, 9.23], [-7.59, 2.19, 10.78], [-5.69, 1.1, 13.8], [-7.59, 0.0, 15.37], [-7.59, 2.19, 16.94], [-5.69, 1.1, 19.99], [-7.59, 0.0, 21.56], [-7.59, 2.19, 23.13], [-5.71, 1.17, 26.07], [-7.63, 0.17, 27.64], [-7.52, 2.44, 29.36], [-7.59, 4.38, 7.66], [-9.49, 3.28, 9.23], [-9.49, 5.48, 10.78], [-7.59, 4.38, 13.8], [-9.49, 3.29, 15.37], [-9.49, 5.48, 16.94], [-7.59, 4.38, 19.99], [-9.49, 3.29, 21.56], [-9.49, 5.48, 23.13], [-7.61, 4.49, 26.15], [-9.51, 3.37, 27.66], [-9.71, 5.59, 29.42], [-1.9, 1.1, 7.66], [-3.8, -0.01, 9.23], [-3.8, 2.19, 10.78], [-1.9, 1.1, 13.8], [-3.8, 0.0, 15.37], [-3.8, 2.19, 16.94], [-1.9, 1.1, 19.99], [-3.8, 0.0, 21.56], [-3.8, 2.19, 23.13], [-1.96, 1.05, 26.08], [-3.9, -0.03, 27.58], [-3.79, 2.19, 29.34], [-3.79, 4.38, 7.66], [-5.7, 3.28, 9.23], [-5.7, 5.48, 10.78], [-3.8, 4.38, 13.8], [-5.69, 3.29, 15.37], [-5.69, 5.48, 16.94], [-3.8, 4.38, 19.99], [-5.69, 3.29, 21.56], [-5.69, 5.48, 23.13], [-3.73, 4.35, 26.06], [-5.68, 3.39, 27.58], [-5.6, 5.45, 29.36], [-5.69, 7.67, 7.66], [-7.6, 6.57, 9.23], [-7.59, -4.38, 10.78], [-5.69, 7.67, 13.8], [-7.59, 6.57, 15.37], [-7.59, 8.77, 16.94], [-5.69, 7.67, 19.99], [-7.59, 6.57, 21.56], [-7.59, 8.77, 23.13], [-5.66, 7.65, 26.24], [-7.58, 6.63, 27.8], [-7.59, 8.76, 29.46], [-9.49, 7.67, 7.66], [-0.0, 13.14, 9.23], [-0.0, 2.19, 10.78], [-9.49, -5.48, 13.8], [0.0, 0.0, 15.37], [0.0, 2.19, 16.94], [-9.49, -5.48, 19.99], [0.0, 0.0, 21.56], [0.0, 2.19, 23.13], [-9.52, -5.48, 26.25], [-0.11, -0.08, 27.64], [-0.06, 2.14, 29.36], [-11.39, -2.19, 7.66], [-1.9, 3.28, 9.23], [-1.9, 5.48, 10.78], [0.0, 4.38, 13.8], [-1.9, 3.29, 15.37], [-1.9, 5.48, 16.94], [0.0, 4.38, 19.99], [-1.9, 3.29, 21.56], [-1.9, 5.48, 23.13], [-11.29, -2.22, 26.15], [-1.82, 3.24, 27.59], [-1.72, 5.3, 29.37], [-1.9, 7.67, 7.66], [-3.8, 6.57, 9.23], [-3.8, 8.77, 10.78], [-1.9, 7.67, 13.8], [-3.8, 6.57, 15.37], [-3.8, 8.77, 16.94], [-1.9, 7.67, 19.99], [-3.8, 6.57, 21.56], [-3.8, 8.77, 23.13], [-1.82, 7.63, 26.09], [-3.64, 6.5, 27.65], [-3.77, 8.52, 29.42], [-9.49, 1.1, 7.66], [-0.0, 6.57, 9.23], [-0.0, 8.77, 10.78], [-9.49, 1.1, 13.8], [-11.39, 0.0, 15.37], [0.0, 8.77, 16.94], [-9.49, 1.1, 19.99], [-11.39, 0.0, 21.56], [0.0, 8.77, 23.13], [-9.5, 1.2, 26.09], [-11.31, -0.02, 27.68], [0.01, 8.78, 29.25], [-11.39, 4.38, 7.66], [-1.9, 9.85, 9.23], [-1.9, -1.09, 10.78], [0.0, 10.96, 13.8], [-1.9, 9.86, 15.37], [-1.9, 12.05, 16.94], [0.0, 10.96, 19.99], [-1.9, 9.86, 21.56], [-1.9, 12.05, 23.13], [-0.08, 10.92, 26.09], [-1.95, 9.8, 27.66], [-2.14, -1.15, 29.36], [-7.89, 1.16, 42.61], [-5.84, 1.67, 39.88], [-7.89, 1.17, 37.04], [-5.84, 1.67, 34.22], [-8.0, 0.93, 31.62], [-10.52, -1.37, 42.61], [-8.47, -0.86, 39.88], [-10.52, -1.36, 37.04], [-8.54, -0.91, 34.31], [-10.81, -1.36, 31.64], [-7.01, -2.38, 42.61], [-4.97, -1.87, 39.88], [-7.01, -2.37, 37.04], [-5.04, -1.8, 34.24], [-7.17, -2.34, 31.37], [-1.76, 2.67, 42.61], [-11.1, -3.38, 39.88], [-1.76, 2.69, 37.04], [-11.11, -3.46, 34.24], [-1.85, 2.81, 31.45], [-9.64, -4.91, 42.61], [-7.59, 8.75, 39.88], [-9.64, -4.9, 37.04], [-7.59, 8.77, 34.24], [-9.57, -5.05, 31.37], [-6.14, 7.23, 42.61], [-4.09, 7.74, 39.88], [-6.14, 7.24, 37.04], [-4.11, 7.85, 34.31], [-6.03, 7.38, 31.37], [-4.38, 0.15, 42.61], [-2.34, 0.66, 39.88], [-4.38, 0.16, 37.04], [-2.33, 0.68, 34.22], [-4.22, 0.18, 31.44], [-0.88, 12.28, 42.61], [-10.22, 6.22, 39.88], [-0.88, 12.3, 37.04], [-10.12, 6.2, 34.31], [-0.6, 12.3, 31.63], [-8.76, 4.7, 42.61], [-6.72, 5.21, 39.88], [-8.76, 4.71, 37.04], [-6.63, 5.26, 34.23], [-8.61, 4.45, 31.63], [-5.26, 3.69, 42.61], [-3.21, 4.2, 39.88], [-5.26, 3.7, 37.04], [-3.23, 4.21, 34.22], [-5.32, 3.55, 31.44], [-3.51, 9.75, 42.61], [-1.46, 10.27, 39.88], [-3.51, 9.77, 37.04], [-1.49, 10.36, 34.39], [-3.35, 10.03, 31.64], [-11.39, 2.17, 42.61], [-9.35, 2.68, 39.88], [-11.39, 2.18, 37.04], [-9.26, 2.68, 34.39], [-11.39, 2.18, 31.95], [-2.63, 6.21, 42.61], [-0.59, 6.73, 39.88], [-2.63, 6.23, 37.04], [-0.64, 6.67, 34.4], [-2.78, 6.46, 31.63]], "largest_force_eV_per_A": 0.047}, "notes_on_the_results": {"warnings": ["The Fermi level has reached r²SCAN's own conduction band, whose carriers hold it back, so the barriers are less sure. The edges are read just behind the relaxed atoms."]}, "run_times": ["structure search with the learned potential PET-MAD and D3 (209 atoms): 238 s on 16 vCPUs (Intel Xeon).", "r²SCAN+rVV10 potentials and edges of a bulk crystal in our DFT code (3 atoms): 6 s on 16 vCPUs (AMD EPYC).", "HSE06 band edges of a bulk crystal in our DFT code (3 atoms): 7 s on 16 vCPUs (AMD EPYC).", "r²SCAN+rVV10 relaxation of a slab in our DFT code (209 atoms): 1,117 s on 60 vCPUs (Intel Xeon).", "r²SCAN+rVV10 single point of a slab in our DFT code, 2 runs (144 to 209 atoms): 251 to 896 s each on 60 vCPUs (AMD EPYC, Intel Xeon).", "r²SCAN+rVV10 relaxation of a slab in our DFT code, 2 runs (65 to 144 atoms): 189 to 304 s each on 16 vCPUs (Intel Xeon).", "r²SCAN+rVV10 single point of a slab in our DFT code (65 atoms): 235 s on 16 vCPUs (Intel Xeon).", "r²SCAN+rVV10 relaxation of a slab in our DFT code, with no result as it stopped with an error, 2 runs: 980 to 984 s each on 16 vCPUs (Intel Xeon)."]}